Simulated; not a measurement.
{"formula": "KCa3RhO6", "space_group": "R-3c", "property": "Bader charges", "method": {"name": "r²SCAN, with Bader's analysis of the density", "program": "our DFT code", "known_error": "In our tests on over 100 crystals, our DFT code's and VASP's mean charges of an element differed by 0.01 e in the median, and by about 0.3 e at most, in perchlorates, where our DFT code's match a calculation with all the electrons."}, "notes": ["A Bader charge is not an oxidation state: in a salt it's usually smaller, and in an alloy it also counts how the atoms share the space.", "Our own script averages the atoms' charges, and gives any maximum of the density on a bond between two like atoms of a non-metal or metalloid to those atoms.", "The remaining notes are on the crystal's structure and ground state.", "r²SCAN can choose the wrong magnetic order, or give one to a crystal that really has none."], "caution": "The crystal's structure or ground state is in some doubt; see the notes after the results.", "values": {"mean_charges_e": {"K": 0.77, "Ca": 1.59, "Rh": 1.68, "O": -1.2}, "mean_basin_volumes_Å3": {"K": 16.1, "Ca": 11.9, "Rh": 10.0, "O": 13.7}}, "structure": {"cell": {"a": 9.143, "c": 11.927}, "sites": [["K", "6a", 0, 0, 0.25], ["Ca", "18e", 0.3648, 0, 0.25], ["Rh", "6b", 0, 0, 0], ["O", "36f", 0.0379, 0.1986, 0.4102]], "relaxed_in": "r²SCAN", "starting_structure": "a guess, made by putting other elements into a known structure and scaling its cell"}, "ground_state": {"method": "r²SCAN", "program": "our DFT code", "energy_above_hull_meV_per_atom": 72, "magnetic_order": "antiferromagnetic"}, "notes_on_the_results": {"notes": ["The remaining notes are on the crystal's structure and ground state.", "Without a U, the gap in r²SCAN of a compound with moments on an open d shell can be several times too narrow.", "The ground state leaves out spin–orbit coupling, which is strong on Rh, and can change or remove the moments, and with them the order and any gap."]}, "run_times": {"this_property": ["Our DFT code, r²SCAN single point with Bader charges (22 atoms, 128 k-points, spin-polarised): 31 s on 16 vCPUs (Intel Xeon)."]}}